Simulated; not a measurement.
{"formula": "RaNi2S4", "space_group": "P2_1/m", "property": "orbital make-up of the electronic states", "method": {"name": "r²SCAN, with Löwdin's projections of the states", "program": "our DFT code", "known_error": "In our tests on 61 crystals, our DFT code and VASP agreed within 0.05 eV on a centre and 1 point on a share nine times in ten, but another choice of orbitals often changes a share by 10 to 60% of itself, and typically moves a centre by 0.1 eV, or by 0.3 for an early metal's d and 0.7 for a metal's p."}, "notes": ["Our DFT code projects the states on free atoms' orbitals, made orthogonal by Löwdin's method, and our own script averages over energy, so counts and shares are approximate.", "A shell's centre is the mean energy of the middle 80% of its filled states, over all its element's atoms, and its marks are the means around their 10% and 90% points. Its count includes its share of the bonds, so a formally empty shell has one too.", "Energies are from the valence-band top, and states are counted down to −12 eV, or −17 for S 3p. A shell may have gaps between its marks, so its centre is a mean and needn't be a level. Weight in a distant band can pull a mark far out, and the centre too.", "The shares of the highest filled and the lowest empty state are means over any states that are degenerate with them. Those within 0.3 eV can differ, since a flatter band nearby can outweigh that state.", "The rest of the states lies in shells that aren't named, such as most elements' outer s, or in no orbital, as between the atoms. Most metals' empty p shells aren't projected on, so their neighbours' counts and shares take in part of that weight.", "The empty d shell of Ra is projected on for the shares, and not for the counts.", "The d shell of Ra is wide enough to take in part of the neighbours' states, so its weight in the filled states can be too high.", "The values leave out spin–orbit coupling.", "The remaining notes are on the crystal's structure and ground state.", "Nearly all the compounds of Ra from which the hull is built are copies of like elements' compounds, so a missing competing phase is likelier than usual."], "values": {"filled_shells": {"Ni 3d": {"electrons_per_atom": 8.7, "centre_eV": -1.46, "lower_mark_eV": -3.9, "upper_mark_eV": -0.4}, "S 3p": {"electrons_per_atom": 4.7, "centre_eV": -3.58, "lower_mark_eV": -6.5, "upper_mark_eV": -1.0}}, "shares_within_0.3_eV_of_the_valence_band_top_percent": {"Ni 3d": 63, "S 3p": 31, "Ra 6d": 1, "the rest": 5}, "shares_within_0.3_eV_of_the_conduction_band_bottom_percent": {"Ni 3d": 46, "S 3p": 38, "Ra 6d": 5, "the rest": 11}, "shares_of_the_highest_filled_state_percent": {"Ni 3d": 57, "S 3p": 39, "Ra 6d": 1, "the rest": 4}, "shares_of_the_lowest_empty_state_percent": {"Ni 3d": 46, "S 3p": 38, "Ra 6d": 5, "the rest": 11}}, "structure": {"cell": {"a": 6.602, "b": 6.58, "c": 7.232, "beta": 109.94}, "sites": [["Ra", "2e", 0.2759, 0.25, 0.4893], ["Ni", "2a", 0, 0, 0], ["Ni", "2e", 0.5108, 0.25, 0.008], ["S", "2e", 0.0192, 0.25, 0.8028], ["S", "2e", 0.7861, 0.25, 0.518], ["S", "4f", 0.3568, 0.0024, 0.1152]], "relaxed_in": "r²SCAN", "starting_structure": "a guess, made by putting other elements into another crystal's structure, with its cell estimated from like compounds, by learned potentials and a fit to DFT's volumes"}, "ground_state": {"method": "r²SCAN", "program": "our DFT code", "energy_above_hull_meV_per_atom": 24, "magnetic_order": "none"}, "notes_on_the_results": {"notes": ["The remaining notes are on the crystal's structure and ground state.", "At its size, the gap in r²SCAN is typically 20 to 40% too narrow, by our tests, and can be under half the real one."]}, "run_times": {"this_property": ["Our DFT code, r²SCAN single point with density of states, 2 runs (14 atoms, 5×5×5 k-mesh, 648-point k-mesh for the density of states): 75 s to 2.0 min each on 16 vCPUs (Intel Xeon).", "Of these, the runs added for the analysis of the shells (methods run: r²SCAN) used 20 vCPU-minutes.", "Of these, the runs added for the analysis of the band edges (methods run: r²SCAN) used 32 vCPU-minutes.", "A calculation may also rest on runs that weren't added for it."]}}